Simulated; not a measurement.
{"property": "ideal shear strength", "host": "PtSi", "host_structure": "MnP-type", "load": "shear on (0 1 0) along [0 0 1]", "series": ["Ideal strengths of MnP-type PtSi", "The ideal strength of MnP-type crystals in shear on (0 1 0) along [0 0 1]"], "definition": "The crystal's (0 1 0) planes, whose normal is z, are sheared evenly towards [0 0 1], which is x, with its atoms and the other five stresses relaxed. The ideal strength is the first peak of the true stress against the engineering strain, along a path that keeps the cell's periodicity and the symmetry that the load leaves. It is an upper bound for a crystal with no defects, and real ones usually fail far below it.", "method": "r²SCAN, PBEsol and RPBE each relaxed the crystal and followed its own path, in VASP 6.6.1 (a patched build), in a cell of 8 atoms with 768 k-points and Methfessel–Paxton smearing of 0.2 eV. All values are from plane waves to 600 eV and the PAW datasets Pt_sv_GW and Si. Stresses were corrected for the basis's Pulay stress. An optimiser of ours relaxed whatever the load's symmetry leaves free, until what was left should change the stress by about 1% or 0.02 GPa, though a point, even the peak, can be some 6% high where the crystal is about to give way. The highest point was then nudged, within that symmetry, and relaxed again more tightly. A fall of under 2% or 0.12 GPa isn't counted as a peak. The peak is the highest calculated point, so its strain can be off by half a step, and its stress can be about 2% low. The runs had no spin, and at the highest stress a start from parallel moments found no lower state. There is no spin–orbit coupling, zero-point motion or temperature.", "known_errors": "On the cases calculated so far, the main method missed its check against published measurements, most of them taken from abstracts or at second hand: a crystal's lowest limit in shear differed from the stress at an indenter's first pop-in by 38% (1.9 GPa) at the median of 22 crystals, and was the higher in 12, and the order was right in 83% of the pairs whose measurements differ by over 30%. In a sample of cases, a finer k-mesh with less smearing moved most peaks by under 1%, but several metals' by up to 7%. Where a curve pauses, the mesh can also decide whether that pause counts as the first peak, and so change the value severalfold. Single points in a second code, our DFT code, on the same structures gave most peak stresses within 2%, and all over 1 GPa within 6%. A metal's first slope is less certain than its peak. ", "doubts": ["Some of these results are doubtful; see the notes after them."], "peak_stress_GPa": {"r2SCAN": 10.1, "PBEsol": 10.6, "RPBE": 8.39}, "agreement": "The methods span 2.21 GPa, or 23% of their mean size.", "strain_at_the_peak_percent": {"r2SCAN": 17.5, "PBEsol": 16.2, "RPBE": 15.8}, "how_the_path_ends": {"r2SCAN, PBEsol and RPBE": "The stress passes through a smooth peak."}, "earlier_instability": "Whether a distortion that the path forbids sets in earlier wasn't tested.", "unstrained_crystal": {"space_group": "Pnma (62)", "conventional_cell_to_which_the_indices_refer": {"r2SCAN": {"a_ang": 5.612, "b_ang": 3.61, "c_ang": 5.952}, "PBEsol": {"a_ang": 5.579, "b_ang": 3.609, "c_ang": 5.921}, "RPBE": {"a_ang": 5.686, "b_ang": 3.645, "c_ang": 6.021}}, "structure_r2SCAN": {"cell_ang": [[0.0, 5.612, 0.0], [0.0, 0.0, 3.61], [5.952, 0.0, 0.0]], "atoms_ang": ["Pt 1.154 -0.038 0.903", "Pt 4.130 2.844 2.708", "Pt 4.797 5.650 2.708", "Pt 1.822 2.768 0.903", "Si 3.467 0.999 0.903", "Si 0.492 1.807 2.708", "Si 2.484 4.613 2.708", "Si 5.460 3.805 0.903"]}}, "path_r2SCAN": {"columns": ["strain_percent", "stress_GPa", "energy_meV_per_atom", "volume_change_percent", "strain_along_z_percent", "the_Si–Si_bond_that_stretches_most_ang"], "rows": ["0.0 | 0.0 | 0.0 | 0.0 | 0.0 | 2.867", "1.4 | 1.32 | 0.9 | 0.0 | 0.0 | 2.898", "3.5 | 3.26 | 5.4 | 0.0 | 0.2 | 2.947", "7.0 | 6.21 | 21.1 | 0.2 | 0.9 | 3.037", "10.5 | 8.6 | 45.7 | 0.4 | 2.1 | 3.142", "14.0 | 9.92 | 76.7 | 0.9 | 3.9 | 3.277", "17.5 | 10.1 | 110.3 | 1.6 | 6.0 | 3.442", "19.2 | 9.97 | 126.2 | 1.9 | 6.7 | 3.508", "21.0 | 8.62 | 137.7 | 2.2 | 6.3 | 3.537"]}, "path_PBEsol_strain_percent_and_stress_GPa": "0.0 0.0; 1.4 1.31; 3.5 3.26; 7.0 6.24; 10.5 8.7; 14.0 10.3; 16.2 10.6; 17.5 10.5; 18.4 10.3; 19.2 9.13; 21.0 8.2", "path_RPBE_strain_percent_and_stress_GPa": "0.0 0.0; 1.4 1.17; 3.5 2.89; 7.0 5.44; 10.5 7.41; 14.0 8.33; 15.8 8.39; 17.5 8.33; 18.4 8.2; 19.2 7.83; 21.0 6.85", "at_the_highest_stress_r2SCAN": {"space_group": "P2_1/c (14)", "stresses_xx_yy_zz_yz_xz_xy_GPa_tension_positive": [0.02, 0.01, -0.02, 0.0, 10.1, 0.0], "bonds_in_the_cell_with_their_lengths_unstrained_and_here_ang": ["2 Si–Si: 2.87 to 3.44", "4 Pt–Si: 2.66 to 3.04", "4 Pt–Si: 2.44 to 2.55", "4 Pt–Si: 2.54 to 2.65", "2 Pt–Pt: 2.93 to 2.95", "2 Pt–Pt: 2.93 to 2.93", "4 Pt–Pt: 2.88 to 2.88", "4 Pt–Si: 2.42 to 2.38", "4 Pt–Si: 2.44 to 2.36", "4 Pt–Si: 2.66 to 2.53", "2 Si–Si: 2.87 to 2.51"], "structure": {"cell_ang": [[0.0, 5.531, 0.0], [0.632, 0.0, 3.827], [5.788, 0.0, 0.0]], "atoms_ang": ["Pt 1.241 -0.094 0.770", "Pt 4.451 2.859 2.684", "Pt 5.178 5.625 3.056", "Pt 1.968 2.672 1.143", "Si 3.627 0.961 1.224", "Si 1.049 1.804 3.138", "Si 2.792 4.569 2.602", "Si 5.370 3.727 0.689"]}}, "notes_on_the_results": {"doubts": ["In r²SCAN this structure is unstable, or nearly so, even with no load: its lowest phonon is 0.87i THz at Γ, and its stiffness's least eigenvalue 54 GPa. So the values are those of a crystal that may distort only as far as its cell and symmetry allow.", "The real crystal is stable. "]}, "run_times": ["r²SCAN relaxation of the crystal, in VASP (8 atoms): 4,678 s on 32 vCPUs (AMD EPYC).", "r²SCAN relaxations along the path, in VASP, 3 runs (8 atoms): 918 to 1,327 s each on 32 vCPUs (AMD EPYC, Intel Xeon).", "r²SCAN single point at the peak, and a trial of moments, in VASP (8 atoms): 314 s on 32 vCPUs (AMD EPYC).", "r²SCAN phonons and stiffness of the unstrained crystal, in VASP (32 atoms): 6,744 s on 32 vCPUs (AMD EPYC).", "PBEsol relaxation of the crystal, in VASP (8 atoms): 160 s on 32 vCPUs (AMD EPYC).", "PBEsol relaxations along the path, in VASP, 2 runs (8 atoms): 516 to 1,327 s each on 32 vCPUs (AMD EPYC, Intel Xeon).", "RPBE relaxation of the crystal, in VASP (8 atoms): 227 s on 32 vCPUs (AMD EPYC).", "RPBE relaxations along the path, in VASP, 2 runs (8 atoms): 401 to 1,353 s each on 32 vCPUs (AMD EPYC)."]}